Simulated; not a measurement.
{"film": "amorphous In–Zn oxide (In:Zn = 2:1)", "defect": "two H in an oxygen vacancy", "series": "Pairs of H in oxygen vacancies in amorphous In–Zn oxide (In:Zn = 2:1), from site to site", "method": "Plane-wave PAW DFT in our DFT code, at the one k-point (¼, ¼, ¼) and at the film's own fixed lattice. r²SCAN found the structures, with the middle of a smooth cutoff at 330 eV in the searches and then at 540 eV. HSE06, DD-PBE0 and HISS are single points at those structures, at 510 eV. DD-PBE0 has 1/ε∞ = 0.246 of exact exchange, by the film's calculated ε∞, and HISS is a double range-separated hybrid. An even number of electrons was relaxed without spin, and then tested for a lower magnetic state in r²SCAN, but in the hybrids only at saddles with a narrow gap. \"HSE06, relaxed\" is no single point, but has each structure converged again in HSE06. At each charge DFT relaxed starting structures about the site, and for a full shell that stayed there a learned potential proposed more. The lowest form at the site was taken, which needn't be the lowest in the cell. Where hops were searched, it then settled, step by step, into any lower minimum that it reaches with its electrons kept, either over less than 0.2 eV or, if that minimum is no hop away, by a way no higher than its lowest hop. Values are for the settled form unless they say otherwise. At charge 0 only forms with both H on metals were searched, and others may lie lower. At +2, which was searched less widely, the pair is H₂, or one H on metal with a hydroxyl near it. A hop moves an O or H by over 1.5 Å to another site, or changes what an H is bonded to. It keeps any trapped electrons at every minimum and saddle on its way, and in r²SCAN has a barrier back of at least 0.15 eV. Its barrier is r²SCAN's highest saddle over the start, with no zero-point energy or correction for images. Where it has several, those within 0.1 eV of that one were tested too, and some lower ones, as where its prefactor is large. Its rate adds the waiting time over any of them that lengthens the wait by a quarter or more in some method. An untested one may still be the slowest. A rate is along that one way, and counts no time in any minimum but the start. A hop's end may fall further. A single hop may be undone, so these aren't the activation energies of diffusion. Climbing-image nudged elastic bands (NEBs) ran towards the likeliest neighbouring minima. A saddle was sought at each hump, and any that converged was relaxed down both sides, until saddles, or NEBs with no hump, joined the two ends, or a few rounds had run. The lowest hops found are given, with each sort of end in turn. Rates are from harmonic transition-state theory with quantum modes and no thermal expansion, times Skodje and Truhlar's tunnelling factor for a parabolic barrier. A prefactor is one saddle's rate divided by exp(−barrier/kT), so it includes the zero-point energy, which the barrier leaves out. Every method's rate has r²SCAN's prefactor, in which any other mode within 15 cm⁻¹ of zero counts as 15. The modes are the whole cell's, at the lower cutoff. Structures and charges are r²SCAN's. In, Ga and Zn count as bonded to O within 2.65, 2.35 and 2.5 Å, and to H within 2.45, 2.2 and 2.25. A bond to O is broken or made if it passes that by 0.15 Å on both sides. Coordinates are in Å from the O, the vacant site, the H or the middle of two H.", "film's_making": "The film is modelled by 8 cubic, periodic and stoichiometric cells of 168 atoms, with no surface and no hydrogen of their own. A learned potential cooled each from a melt, at 30 K/ps from 1,900 to 700 K, at no pressure. Most compositions were cooled more slowly, but those like this one then tend to crystallise. r²SCAN relaxed the cells to zero pressure, though a cube keeps a shear stress of about 1 GPa, and aged them: it put a vacancy (neutral, and +2) or a proton at each O, or a hydride beside each metal atom, relaxed, undid that and relaxed again, and kept any form that was over 0.04 eV lower with no O–O or metal–metal bond. A wider search can still find lower ones. A sputtered or ALD film isn't made so, and its structure may differ.", "known_errors": "At 34 sites r²SCAN's search was repeated with twice the effort and another seed. Of their 50 lowest barriers, 37 stayed within 0.05 eV. The rest moved by a median of 24%, and three several-fold, mostly as the defect began in another form. At the full cutoff and with opposite finite differences, 12 hops' r²SCAN prefactors moved by 0.08 of a decade (root mean square; 20%), but the harmonic approximation itself wasn't tested. Converged again in cells eight times as large, in r²SCAN at the lower cutoff, 61 barriers moved by 0.10 eV (root mean square; 12% of their mean), and most where the defect rearranges the film widely. Nine more had saddles whose filled level lay over r²SCAN's conduction edge or within 0.3 eV of it, and at least four of those ionised. Even with their electrons kept at the defect, the nine fell by 25% on average (17% in HSE06 at those structures), and two by over 75%. At the same structures, 31 r²SCAN barriers differed in VASP by 0.05 eV (root mean square; 6%). Against the RPA at the same structures, 36 barriers of defects with H were on average 12% lower in r²SCAN, and 7 to 8% in HSE06 and DD-PBE0, while HISS's scattered by 12%. For 24 of bare vacancies, the root mean square difference was 5% in HSE06 and DD-PBE0, 10% in r²SCAN and 14% in HISS.", "lab_check": "We found no measured barrier or rate that is known to be this defect's, so these values are unchecked. Models of films' anneals and transistors' drift that were built on like calculations have missed their tests against measurements.", "cell": {"atoms": "In48 Zn24 O96", "side_Å": 13.01, "film's_density_g/cm³": 6.48}, "site": "cell 7, site 147 (In3Zn), an O that was chosen at random, apart from its cell's others", "charges": [{"charge": "0", "start": {"vacant_O_site_in_the_perfect_film": {"its_metals_(and_how_many_O_each_has)": "In at 2.11 Å (5 O), In at 2.14 Å (5 O), In at 2.16 Å (6 O), Zn at 2.39 Å (5 O)", "Bader_charge_e": -1.3, "electron's_potential_energy_over_the_mean_at_O_eV": 0.65}, "hydrogen_is": "two H on metals", "hydrogen": [{"nearest_O_Å": 2.551, "its_metals": "In at 1.84 Å (4 O), In at 1.85 Å (4 O)", "other_H_Å": 2.58, "Bader_charge_e": -0.43}, {"nearest_O_Å": 2.592, "its_metals": "In at 1.87 Å (5 O), In at 2.31 Å (4 O)", "other_H_Å": 2.58, "Bader_charge_e": -0.49}]}, "search": "31 relaxations at neighbouring places, 16 NEBs and 20 saddles", "ionising": "It can give electrons to the conduction band, as it becomes one H on metal and a hydroxyl. In r²SCAN the lowest such way found has its top 0.65 eV over the start. That is only an upper bound, and has no rate, since the band lies well over its true edge at this k-point.", "hops": [{"hop": "H moves among the metals", "saddles_on_the_way": 2, "H_moves_Å": [3.31, 0.37], "film's_change": {"furthest_move": "O by 1.30 Å", "move_over_0.5_Å": "5 O and 1 In", "bonds_broken": "3 In–O and 1 Zn–O", "bonds_made": "2 In–O and 1 Zn–O"}, "saddle": {"its_unstable_mode_moves_most": "H", "hydrogen": [{"nearest_O_Å": 2.353, "its_metals": "In at 1.96 Å (4 O), In at 2.16 Å (4 O), In at 2.34 Å (5 O)", "other_H_Å": 3.606, "Bader_charge_e": -0.49}, {"nearest_O_Å": 2.615, "its_metals": "In at 1.90 Å (4 O), In at 2.26 Å (4 O)", "other_H_Å": 3.606, "Bader_charge_e": -0.49}], "atoms_within_3.5_Å_of_the_moving_H_xyz": "H 0.00 0.00 0.00; In -1.94 0.21 0.21; In 0.61 0.16 -2.06; In 2.00 0.19 1.19; O 1.93 1.15 -0.72; O 0.37 -1.89 -1.85; O -1.74 -1.79 0.98; O -1.38 1.45 1.83; O -2.17 -0.18 -1.78; Zn -0.65 -1.58 2.59; O 0.84 -0.45 2.95; In -0.76 -3.19 -0.45; O -0.27 3.26 -0.63; O 1.63 2.23 1.91; O 3.13 -1.22 -0.16", "imaginary_wavenumber_cm⁻¹": 125}, "end": {"hydrogen_is": "two H on metals", "hydrogen": [{"nearest_O_Å": 2.469, "its_metals": "In at 1.78 Å (4 O), Zn at 1.93 Å (4 O)", "other_H_Å": 5.136, "Bader_charge_e": -0.43}, {"nearest_O_Å": 2.624, "its_metals": "In at 1.96 Å (4 O), In at 2.16 Å (4 O), In at 2.43 Å (5 O)", "other_H_Å": 5.136, "Bader_charge_e": -0.5}]}, "end_over_the_start_eV": {"r²SCAN": -0.21, "HSE06": -0.13, "DD-PBE0": -0.14, "HISS": -0.02, "HSE06, relaxed": -0.12}, "barrier_eV": {"r²SCAN": 0.24, "HSE06": 0.27, "DD-PBE0": 0.27, "HISS": 0.37, "HSE06, relaxed": 0.28}, "barrier's_range_across_methods": {"eV": 0.13, "percent_of_their_mean": 46}, "repeats": [{"method": "Exact exchange with RPA correlation in our DFT code, on r²SCAN's orbitals, with a screening cutoff of 200 eV and at the same k-point and structures. The program warns of so coarse a mesh, but in one InGaZnO₄ cell a 2×2×2 one moved a level and two barriers by under 0.01 eV (about 1% of a barrier).", "barrier_eV": 0.29}], "zero-point_change_eV": -0.05, "rates": {"100 °C": {"prefactor_THz": 8.7, "log10_of_the_rate_per_second": {"r²SCAN": 9.8, "HSE06": 9.3, "DD-PBE0": 9.3, "HISS": 8.0, "HSE06, relaxed": 9.2}, "range_in_decades": 1.8, "H's_rate_over_D's": 1.5}, "250 °C": {"prefactor_THz": 6.2, "log10_of_the_rate_per_second": {"r²SCAN": 10.5, "HSE06": 10.2, "DD-PBE0": 10.2, "HISS": 9.3, "HSE06, relaxed": 10.1}, "range_in_decades": 1.2, "H's_rate_over_D's": 1.3}, "400 °C": {"prefactor_THz": 5.2, "log10_of_the_rate_per_second": {"r²SCAN": 11.0, "HSE06": 10.7, "DD-PBE0": 10.7, "HISS": 10.0, "HSE06, relaxed": 10.6}, "range_in_decades": 1.0, "H's_rate_over_D's": 1.2}}}, {"hop": "H moves among the metals", "saddles_on_the_way": 2, "H_moves_Å": [2.81, 2.39], "film's_change": {"furthest_move": "O by 0.32 Å", "bonds_made": "1 In–O"}, "saddle": {"its_unstable_mode_moves_most": "H", "hydrogen": [{"nearest_O_Å": 2.293, "its_metals": "In at 1.96 Å (4 O), In at 2.00 Å (5 O), In at 2.32 Å (6 O)", "other_H_Å": 3.807, "Bader_charge_e": -0.47}, {"nearest_O_Å": 2.423, "its_metals": "In at 1.82 Å (4 O)", "other_H_Å": 3.807, "Bader_charge_e": -0.42}], "atoms_within_3.5_Å_of_the_moving_H_xyz": "H 0.00 0.00 0.00; In 0.13 -1.64 0.78; Zn 0.92 1.24 1.71; O 1.96 1.41 0.17; O -0.98 -2.13 -0.98; In -0.52 -0.72 -2.42; O 0.44 1.26 -2.31; In -2.39 0.74 1.08; O 0.90 -0.58 2.54; O -1.85 -1.44 1.57; O -0.97 1.39 2.42; O -2.15 2.36 -0.22", "imaginary_wavenumber_cm⁻¹": 163}, "end": {"hydrogen_is": "two H on metals", "hydrogen": [{"nearest_O_Å": 2.297, "its_metals": "In at 1.98 Å (5 O), In at 2.00 Å (4 O), In at 2.26 Å (6 O)", "other_H_Å": 2.81, "Bader_charge_e": -0.48}, {"nearest_O_Å": 2.532, "its_metals": "In at 1.78 Å (4 O), In at 2.01 Å (4 O)", "other_H_Å": 2.81, "Bader_charge_e": -0.42}]}, "end_over_the_start_eV": {"r²SCAN": 0.31, "HSE06": 0.32, "DD-PBE0": 0.32, "HISS": 0.36, "HSE06, relaxed": 0.32}, "barrier_eV": {"r²SCAN": 0.8, "HSE06": 0.81, "DD-PBE0": 0.81, "HISS": 0.9, "HSE06, relaxed": 0.81}, "barrier's_range_across_methods": {"eV": 0.1, "percent_of_their_mean": 12}, "zero-point_change_eV": -0.04, "rates": {"100 °C": {"prefactor_THz": 46.0, "log10_of_the_rate_per_second": {"r²SCAN": 2.9, "HSE06": 2.8, "DD-PBE0": 2.8, "HISS": 1.6, "HSE06, relaxed": 2.7}, "range_in_decades": 1.3, "H's_rate_over_D's": 1.3}, "250 °C": {"prefactor_THz": 39.0, "log10_of_the_rate_per_second": {"r²SCAN": 5.9, "HSE06": 5.8, "DD-PBE0": 5.8, "HISS": 5.0, "HSE06, relaxed": 5.8}, "range_in_decades": 0.9, "H's_rate_over_D's": 1.2}, "400 °C": {"prefactor_THz": 36.0, "log10_of_the_rate_per_second": {"r²SCAN": 7.6, "HSE06": 7.5, "DD-PBE0": 7.5, "HISS": 6.8, "HSE06, relaxed": 7.5}, "range_in_decades": 0.7, "H's_rate_over_D's": 1.2}}}, {"hop": "H moves among the metals", "saddles_on_the_way": 1, "H_moves_Å": [0.12, 3.73], "film's_change": {"furthest_move": "O by 1.22 Å", "move_over_0.5_Å": "1 O", "bonds_broken": "1 Zn–O", "bonds_made": "1 In–O"}, "saddle": {"its_unstable_mode_moves_most": "H", "hydrogen": [{"nearest_O_Å": 2.482, "its_metals": "In at 1.83 Å (4 O), In at 1.89 Å (4 O)", "other_H_Å": 4.528, "Bader_charge_e": -0.43}, {"nearest_O_Å": 2.462, "its_metals": "Zn at 1.73 Å (3 O), In at 2.31 Å (5 O)", "other_H_Å": 4.528, "Bader_charge_e": -0.46}], "atoms_within_3.5_Å_of_the_moving_H_xyz": "H 0.00 0.00 0.00; Zn 0.97 -1.36 0.42; In -0.38 0.34 2.25; O 1.73 -0.09 1.75; Zn 2.02 1.55 0.37; In -2.07 1.40 -0.70; O -1.34 -1.47 1.68; O -2.10 -0.47 -1.50; O 2.08 -1.54 -1.11; O -1.70 1.78 1.38; O 0.15 1.03 -2.66; In -2.30 -1.94 -0.04; O 0.81 3.09 0.08; In 2.01 -0.01 -2.55", "imaginary_wavenumber_cm⁻¹": 141}, "end": {"hydrogen_is": "two H on metals", "hydrogen": [{"nearest_O_Å": 2.497, "its_metals": "In at 1.84 Å (4 O), In at 1.90 Å (4 O)", "other_H_Å": 4.941, "Bader_charge_e": -0.42}, {"nearest_O_Å": 2.65, "its_metals": "Zn at 1.67 Å (3 O), In at 2.05 Å (5 O), Zn at 2.22 Å (4 O)", "other_H_Å": 4.941, "Bader_charge_e": -0.47}]}, "end_over_the_start_eV": {"r²SCAN": -0.01, "HSE06": 0.08, "DD-PBE0": 0.08, "HISS": 0.12, "HSE06, relaxed": 0.09}, "barrier_eV": {"r²SCAN": 1.06, "HSE06": 1.15, "DD-PBE0": 1.15, "HISS": 1.3, "HSE06, relaxed": 1.14}, "barrier's_range_across_methods": {"eV": 0.24, "percent_of_their_mean": 21}, "zero-point_change_eV": -0.05, "rates": {"100 °C": {"prefactor_THz": 43.0, "log10_of_the_rate_per_second": {"r²SCAN": -0.6, "HSE06": -1.8, "DD-PBE0": -1.9, "HISS": -3.9, "HSE06, relaxed": -1.8}, "range_in_decades": 3.3, "H's_rate_over_D's": 1.2}, "250 °C": {"prefactor_THz": 34.0, "log10_of_the_rate_per_second": {"r²SCAN": 3.4, "HSE06": 2.5, "DD-PBE0": 2.5, "HISS": 1.0, "HSE06, relaxed": 2.5}, "range_in_decades": 2.3, "H's_rate_over_D's": 1.1}, "400 °C": {"prefactor_THz": 30.0, "log10_of_the_rate_per_second": {"r²SCAN": 5.6, "HSE06": 4.9, "DD-PBE0": 4.9, "HISS": 3.8, "HSE06, relaxed": 4.9}, "range_in_decades": 1.8, "H's_rate_over_D's": 1.1}}}]}], "note_on_the_runs": "A run of rough relaxations has up to four, with the time of all and the steps of the longest.", "run_times": ["rough r²SCAN relaxations of a search, in our DFT code, 8 runs (169 atoms): 196 to 618 s each on 8 vCPUs (AMD EPYC, Intel Xeon).", "rough r²SCAN bands, with their saddles and descents, in our DFT code, 16 runs (169 atoms): 200 to 2,548 s each on 8 vCPUs (AMD EPYC, Intel Xeon).", "r²SCAN saddle search and single point, in our DFT code, 4 runs (169 atoms): 256 to 274 s each on 8 vCPUs (AMD EPYC).", "single points in HSE06, DD-PBE0, HISS, with the search for lower states, in our DFT code, 5 runs (169 atoms): 40 to 48 s each on one H200.", "HSE06 saddle search and single point, in our DFT code, 2 runs (169 atoms): 25 to 32 s each on one H200.", "r²SCAN relaxation and single point, in our DFT code, 3 runs (169 atoms): 212 to 254 s each on 8 vCPUs (AMD EPYC, Intel Xeon).", "HSE06 relaxation and single point, in our DFT code, 2 runs (169 atoms): 21 to 22 s each on one H200.", "the whole cell's rough r²SCAN force constants, by finite differences, in our DFT code, 3 runs (169 atoms): 167 to 193 s each on one H200.", "single points in HSE06, DD-PBE0, HISS, with the search for lower states, in our DFT code (169 atoms): 43 s on one H100.", "HSE06 relaxation and single point, in our DFT code (169 atoms): 25 s on one H100.", "HSE06 saddle search and single point, in our DFT code (169 atoms): 34 s on one H100.", "the whole cell's rough r²SCAN force constants, by finite differences, in our DFT code (169 atoms): 216 s on one H100.", "single point with r²SCAN, then the RPA, in our DFT code, 2 runs (169 atoms): 92 to 98 s each on one H200."]}